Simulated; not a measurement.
{"material": "Pnma ThSe₂(101) on F-43m InAs(110)", "family": "junctions of semiconductors and insulators", "design": {"substrate": "InAs", "film": "ThSe2", "fit": 1}, "method": "One abrupt interface between two stoichiometric slabs in vacuum, at 0 K, with the film strained to the substrate. Indices are on the axes of each space group's standard setting. Each crystal was relaxed beforehand in r²SCAN+rVV10 in VASP. The learned potential PET-MAD ranked its faces and endings, and with D3 chose the arrangement, and but for magnetic metals and some other magnets set the film's thinning and inner displacements and each slab's far face, which DFT holds as they are. r²SCAN+rVV10 in our DFT code (PAW, 480 eV, dipole correction) relaxed up to 6 Å on each side of the interface, and the same atoms of each slab alone, for up to three pairs of endings. The values are those of the pair with the highest work of separation less the cost of its two cuts, which is the potential's less what the bare slabs gain in DFT. Band edges are those of the unstrained bulk crystals in HSE06, plus any spin–orbit shift from r²SCAN in VASP, lined up by the atoms' potentials in each slab's middle, and followed to the interface along any field there.", "check_against_measurements": {"summary": "The valence offsets were compared with published measurements on 103 pairs, whatever face was measured, and the conduction offsets on 40, many of them derived from measured gaps. They were 0.91 and 0.93 eV off (root mean square). Half of the valence offsets were within 0.38 eV, but 19 missed by over 1 eV, and the worst by 3.9 eV. Sorted afterwards, those with a face that is said to be made neutral by a partly filled plane, or with a warning of a field, did no better than predicting no change, and those with a gap of over 6 eV were about 1.2 eV off. The work and the dipole are unchecked. About a fifth of the library was added after this comparison: most of its magnets, ordered alloys and semimetals, every crystal of over 24 atoms, and those with Pr, Nd or a noble gas.", "properties": {"valence offset": {"bar": "missed, with a mean error in a change of 0.92 eV, against a bar of 0.35 and 1.76 for predicting no change", "least_change_taken_as_resolved": "0.95 eV"}, "conduction offset": {"bar": "missed, with a mean error in a change of 0.70 eV, against a bar of 0.35 and 1.42 for predicting no change", "least_change_taken_as_resolved": "0.95 eV"}}}, "known_limit": "Our DFT code often warns that a k-mesh, which is shifted off Γ, lacks the crystal's symmetry. For 107 bulk crystals with that warning, the HSE06 gaps were within 0.1 eV of VASP's. Its effect on the slabs is untested.", "warnings": ["Nothing tests how far the two crystals would react in time, or whether this interface could be grown. Other faces, endings or oxygen contents can give very different values."], "caution": "Some of these results are doubtful; see the notes after them.", "substrate": {"formula": "InAs", "space_group": "F-43m", "lattice_lengths_A": [6.088, 6.088, 6.088], "face": "(110)", "cells_in_the_ending": 1, "outer_planes_before_relaxing": "InAs, InAs at 2.2 Å", "on_the_relaxed_bare_face": "each element's outermost atom lies at a depth of 0.0 Å for As and 0.7 Å for In", "hse06_gap_eV": 0.29, "r2scan_rvv10_gap_without_spin_orbit_coupling_eV": 0.12, "spin_orbit_coupling_included": true, "bare_ionisation_energy_eV": 5.13, "bare_electron_affinity_eV": 4.84}, "film": {"formula": "ThSe2", "space_group": "Pnma", "lattice_lengths_A": [7.611, 4.432, 9.085], "face": "(101)", "cells_in_the_ending": 1, "outer_planes_before_relaxing": "Se, ThSe at 1.9 Å, Se at 2.8 Å", "on_the_relaxed_bare_face": "each element's outermost atom lies at a depth of 0.0 Å for Se and 1.7 Å for Th", "note": "The lattice lengths are the unstrained crystal's, and the bare levels the strained film's.", "hse06_gap_eV": 1.05, "r2scan_rvv10_gap_without_spin_orbit_coupling_eV": 0.93, "spin_orbit_coupling_included": true, "bare_ionisation_energy_eV": 6.49, "bare_electron_affinity_eV": 5.44}, "fit": "1 cell of ThSe₂(101) on 2 of InAs(110), with [010] along [1-10], in 52.4 Å² and 92 atoms; the film is strained by +2.7% and −2.9% in the plane and +0.2% along its normal", "values": {"valence_offset_eV": -0.97, "conduction_offset_eV": -0.21, "work_of_separation_J_per_m2": 0.59, "shortest_distance_across_A": 2.79, "interface_dipole_eV": 0.39, "alignment": "staggered (type II), with the lower conduction edge in ThSe₂ and the higher valence edge in InAs"}, "standard_errors": {"valence_offset_eV": 0.2, "conduction_offset_eV": 0.2, "interface_dipole_eV": 0.2}, "definitions": {"valence_offset_eV": "The film's valence edge less the substrate's.", "conduction_offset_eV": "The film's conduction edge less the substrate's.", "work_of_separation_J_per_m2": "The energy to part the interface into two relaxed slabs, with the film still strained.", "shortest_distance_across_A": "The shortest distance between an atom of the substrate and one of the film.", "interface_dipole_eV": "How far joining raises the film's levels against the substrate's, from where a common vacuum level puts them.", "standard_errors": "Rough allowances for tied endings, a field in a slab, charge in r²SCAN's bands or a semimetal's gap on the k-mesh. They aren't statistical, and leave out the method's own error."}, "search": ["the learned potential PET-MAD, with D3's dispersion, relaxed 32 placings, and has a work of separation of 0.61 J/m² for this one", "InAs ends, before relaxing and in one cell of its face, in InAs, InAs at 2.2 Å", "ThSe₂ ends, before relaxing and in one cell of its face, in Se, ThSe at 1.9 Å, Se at 2.8 Å"], "other_endings": [], "bonding": "shortest distance across 2.79 Å (Se–In, the film's atom first); contacts within 1.17 times their covalent radii and 0.7 Å of both atoms' shortest: Se–In 1.9 per nm² at 2.79 Å, Th–As 1.9 per nm² at 3.01 Å", "structure": {"cell_A": [[4.305, 0.0, 0.0], [0.0, 12.175, 0.0], [0.0, 0.0, 61.44]], "symbols": "In As In As In As In As In As In As In As In As In As In As In As In As In As In As In As In As In As In As In As In As In As In As Se Th Se Se Th Se Se Th Se Se Se Th Th Se Se Se Th Se Se Th Se Se Se Th Th Se Se Se Th Se Se Th Se Se Se Th Th Se Se Se Th Se Se Th Se Se Th Se", "substrate_atoms": 44, "positions_from_the_learned_potential_A": [[0.0, 0.43, 7.28], [2.16, 1.72, 6.55], [2.16, 3.03, 8.86], [0.01, 4.55, 8.98], [0.0, 0.02, 11.14], [2.16, 1.55, 11.08], [2.15, 3.04, 13.25], [0.0, 4.57, 13.25], [4.3, 6.09, 15.41], [2.15, 1.52, 15.41], [2.15, 3.04, 17.56], [4.3, 4.57, 17.56], [0.0, 0.0, 19.71], [2.15, 1.52, 19.71], [2.15, 3.04, 21.86], [0.0, 4.57, 21.86], [4.3, 0.07, 23.94], [2.15, 1.58, 24.04], [2.14, 2.93, 26.34], [4.3, 4.47, 26.2], [4.29, 0.27, 28.02], [2.14, 1.64, 28.61], [0.0, 6.52, 7.28], [2.16, 7.81, 6.55], [2.16, 9.12, 8.86], [0.01, 10.64, 8.98], [0.0, 6.11, 11.14], [2.16, 7.64, 11.08], [2.15, 9.13, 13.25], [0.0, 10.65, 13.25], [4.3, 12.18, 15.41], [2.15, 7.61, 15.41], [2.15, 9.13, 17.56], [4.3, 10.65, 17.56], [0.0, 6.09, 19.71], [2.15, 7.61, 19.71], [2.15, 9.13, 21.86], [0.0, 10.65, 21.86], [4.3, 6.05, 24.05], [2.15, 7.58, 24.01], [2.14, 9.22, 26.09], [4.3, 10.71, 26.03], [4.3, 6.31, 28.04], [2.15, 7.73, 28.27], [2.16, 5.59, 54.89], [0.0, 6.21, 53.18], [2.14, 8.62, 52.94], [2.15, 0.01, 52.28], [4.3, 10.22, 51.48], [2.15, 4.64, 51.51], [4.3, 7.32, 50.39], [2.14, 2.12, 50.06], [4.3, 0.29, 49.61], [2.14, 9.67, 49.06], [4.3, 3.81, 48.75], [2.14, 6.29, 48.73], [4.29, 10.77, 47.19], [2.14, 1.14, 47.14], [4.29, 7.52, 46.8], [2.14, 4.74, 46.23], [4.3, 2.81, 45.69], [2.14, 9.85, 45.44], [4.29, 0.08, 44.58], [2.14, 7.13, 44.33], [4.3, 5.2, 43.79], [2.14, 2.44, 43.23], [4.3, 8.81, 42.88], [2.14, 11.34, 42.83], [4.29, 3.62, 41.34], [2.14, 6.16, 41.3], [4.29, 0.36, 40.95], [2.14, 9.76, 40.38], [4.3, 7.83, 39.85], [2.14, 2.7, 39.59], [4.29, 5.11, 38.74], [2.14, 12.15, 38.48], [4.3, 10.22, 37.95], [2.14, 7.46, 37.38], [4.3, 1.65, 37.03], [2.14, 4.19, 36.99], [4.3, 8.63, 35.47], [2.14, 11.17, 35.46], [4.29, 5.3, 35.08], [2.14, 2.52, 34.55], [4.29, 0.68, 34.17], [2.15, 7.61, 33.74], [4.3, 10.27, 32.83], [2.15, 4.74, 32.67], [4.3, 2.83, 31.87], [4.29, 6.38, 31.08], [2.14, 8.9, 31.06], [4.3, 10.14, 29.62]], "relaxed_positions_A": [[0.0, 0.43, 7.28], [2.16, 1.72, 6.55], [2.16, 3.03, 8.86], [0.01, 4.55, 8.98], [0.0, 0.02, 11.14], [2.16, 1.55, 11.08], [2.15, 3.04, 13.25], [0.0, 4.57, 13.25], [4.3, 6.09, 15.41], [2.15, 1.52, 15.41], [2.15, 3.04, 17.56], [4.3, 4.57, 17.56], [0.0, 0.0, 19.71], [2.15, 1.52, 19.71], [2.15, 3.04, 21.86], [0.0, 4.57, 21.86], [4.3, 0.05, 23.95], [2.15, 1.56, 24.03], [2.15, 2.91, 26.33], [4.3, 4.45, 26.15], [4.3, 0.3, 28.06], [2.14, 1.69, 28.65], [0.0, 6.52, 7.28], [2.16, 7.81, 6.55], [2.16, 9.12, 8.86], [0.01, 10.64, 8.98], [0.0, 6.11, 11.14], [2.16, 7.64, 11.08], [2.15, 9.13, 13.25], [0.0, 10.65, 13.25], [4.3, 12.18, 15.41], [2.15, 7.61, 15.41], [2.15, 9.13, 17.56], [4.3, 10.65, 17.56], [0.0, 6.09, 19.71], [2.15, 7.61, 19.71], [2.15, 9.13, 21.86], [0.0, 10.65, 21.86], [4.3, 6.07, 24.03], [2.15, 7.61, 24.03], [2.15, 9.21, 26.14], [4.3, 10.72, 26.08], [4.3, 6.27, 28.01], [2.14, 7.68, 28.31], [2.16, 5.59, 54.91], [0.0, 6.21, 53.2], [2.14, 8.62, 52.96], [2.15, 0.01, 52.3], [4.3, 10.21, 51.5], [2.15, 4.64, 51.53], [4.3, 7.32, 50.41], [2.14, 2.12, 50.08], [4.3, 0.29, 49.63], [2.14, 9.67, 49.08], [4.3, 3.81, 48.77], [2.14, 6.29, 48.74], [4.3, 10.77, 47.21], [2.14, 1.14, 47.16], [4.3, 7.51, 46.81], [2.14, 4.74, 46.25], [4.3, 2.81, 45.71], [2.15, 9.85, 45.45], [4.3, 0.08, 44.6], [2.14, 7.13, 44.35], [4.3, 5.2, 43.81], [2.14, 2.44, 43.24], [4.3, 8.81, 42.9], [2.14, 11.34, 42.85], [4.3, 3.62, 41.36], [2.14, 6.16, 41.32], [4.3, 0.36, 40.97], [2.14, 9.76, 40.4], [4.3, 7.83, 39.87], [2.15, 2.7, 39.61], [4.3, 5.1, 38.76], [2.14, 12.15, 38.5], [4.3, 10.22, 37.97], [2.14, 7.46, 37.4], [4.3, 1.65, 37.05], [2.14, 4.19, 37.01], [4.3, 8.66, 35.46], [2.14, 11.19, 35.49], [4.3, 5.31, 35.11], [2.14, 2.55, 34.58], [4.3, 0.7, 34.17], [2.14, 7.64, 33.75], [4.3, 10.3, 32.88], [2.15, 4.76, 32.68], [4.3, 2.83, 31.95], [4.3, 6.37, 31.14], [2.14, 8.93, 31.05], [4.3, 10.17, 29.64]], "largest_force_eV_per_A": 0.011}, "notes_on_the_results": {"warnings": ["r²SCAN all but closes InAs's gap, so its edges are less sure.", "In r²SCAN's narrower gaps the two crystals' bands overlap, so charge that passes between them may make the offsets too small."]}, "run_times": ["structure search with the learned potential PET-MAD and D3 (92 atoms): 144 s on 16 vCPUs (AMD EPYC).", "r²SCAN+rVV10 potentials and edges of a bulk crystal in our DFT code, 2 runs (2 to 12 atoms): 4 to 7 s each on 16 vCPUs (AMD EPYC).", "HSE06 band edges of a bulk crystal in our DFT code, 2 runs (2 to 12 atoms): 6 to 12 s each on 16 vCPUs (AMD EPYC).", "r²SCAN+rVV10 relaxation of a slab in our DFT code, 3 runs (44 to 92 atoms): 43 to 455 s each on 16 vCPUs (AMD EPYC, Intel Xeon).", "r²SCAN+rVV10 single point of a slab in our DFT code, 3 runs (44 to 92 atoms): 36 to 405 s each on 16 vCPUs (AMD EPYC, Intel Xeon)."]}